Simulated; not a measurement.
{"formula": "LaNi3Cu2", "space_group": "Cmmm", "property": "orbital make-up of the electronic states", "method": {"name": "r²SCAN, with Löwdin's projections of the states", "program": "our DFT code", "known_error": "In our tests on 61 crystals, our DFT code and VASP agreed within 0.05 eV on a centre and 1 point on a share nine times in ten, but another choice of orbitals often changes a share by 10 to 60% of itself, and typically moves a centre by 0.1 eV, or by 0.3 for an early metal's d and 0.7 for a metal's p."}, "notes": ["Our DFT code projects the states on free atoms' orbitals, made orthogonal by Löwdin's method, and our own script averages over energy, so counts and shares are approximate.", "A shell's centre is the mean energy of the middle 80% of its filled states, over all its element's atoms, and its marks are the means around their 10% and 90% points. Its count includes its share of the bonds, so a formally empty shell has one too.", "Energies are from the Fermi level, and states are counted down to −12 eV, or −17 for La 5d. A shell may have gaps between its marks, so its centre is a mean and needn't be a level. Weight in a distant band can pull a mark far out, and the centre too.", "Densities of states are of both spins, and are converged to about 5%, except beside narrow peaks and in dips. Those at the Fermi level are averaged over about 0.1 eV, so beside a steep edge they take in its tail.", "The rest of the states lies in shells that aren't named, such as most elements' outer s, or in no orbital, as between the atoms. Most metals' empty p shells aren't projected on, so their neighbours' counts and shares take in part of that weight.", "The d shell of La is wide enough to take in part of the neighbours' states, so its weight in the filled states and at the Fermi level can be too high.", "The f shell of La is empty in the free atom, so its count is mixed in from other states, and its weight in the filled states and at the Fermi level depends much on the projection."], "values": {"filled_shells": {"La 5d": {"electrons_per_atom": 2.5, "centre_eV": -2.86, "lower_mark_eV": -5.2, "upper_mark_eV": -0.7}, "La 4f": {"electrons_per_atom": 0.2, "centre_eV": -1.84, "lower_mark_eV": -3.7, "upper_mark_eV": -0.5}, "Ni 3d": {"electrons_per_atom": 8.9, "centre_eV": -1.54, "lower_mark_eV": -3.3, "upper_mark_eV": -0.5}, "Cu 3d": {"electrons_per_atom": 9.7, "centre_eV": -3.1, "lower_mark_eV": -4.0, "upper_mark_eV": -1.6}}, "states_at_the_fermi_level_per_eV_per_atom": 0.5, "mean_states_per_eV_per_atom_in_ranges_from_the_fermi_level": {"−1.5 to 0 eV": 1.92, "−0.3 to 0 eV": 0.81, "0 to 0.3 eV": 0.4, "0 to 1.5 eV": 0.55}, "shares_at_the_fermi_level_percent": {"Ni 3d": 55, "La 5d": 13, "Cu 3d": 7, "La 4f": 1, "the rest": 24}, "states_at_the_fermi_level_per_eV_per_atom_of_its_element": {"La 5d": 0.38, "La 4f": 0.044, "Ni 3d": 0.55, "Cu 3d": 0.11}}, "structure": {"cell": {"a": 5.009, "b": 8.601, "c": 4.019}, "sites": [["La", "2a", 0, 0, 0], ["Ni", "2c", 0.5, 0, 0.5], ["Ni", "4i", 0, 0.3422, 0], ["Cu", "4f", 0.25, 0.25, 0.5]], "relaxed_in": "r²SCAN", "starting_structure": "a guess, made by putting other elements into another crystal's structure, and relaxing or resizing it with learned potentials"}, "ground_state": {"method": "r²SCAN", "program": "our DFT code", "energy_above_hull_meV_per_atom": 0, "magnetic_order": "none"}, "notes_on_the_results": {"notes": ["Within 1.5 eV of the Fermi level the density of states, per eV and atom and averaged over about 0.1 eV, is highest (2.64) at −0.80 eV. Within 1.5 eV of the Fermi level it is lowest (0.30) at +0.40 eV."]}, "run_times": {"this_property": ["Our DFT code, r²SCAN single point with density of states (6 atoms, 576 k-points, 3,600-point k-mesh for the density of states): 20 s on 16 vCPUs (AMD EPYC)."]}}